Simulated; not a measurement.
{"series": "Pairs of C on a site of Si with a defect on a site of C in 3C-SiC, at the charge +1", "what_changes": "the partner", "about": "These values are gathered from the members' own records, and the series may have further members that aren't given here. A pair of members is compared in the methods that have both. The methods disagree on it if two put it in opposite orders, each by more than any stated margin, and it's otherwise too close to tell if one is within that margin. Signs are counted likewise. A percentage is null where the mean size is within the margin. Agreement between methods doesn't show that they're right.", "quantities": [{"quantity": "the relaxation volume with the Fermi level tied to the conduction band's edge, in Å³", "methods_and_checks": ["Plane-wave PAW DFT, from supercells' stresses, with each method on its own lattice. Against measurements, and as a share of their mean size, HSE06 missed the volumes of 12 dopants in Si, Ge, GaAs and diamond by 20% on average, the pressure shifts of 16 levels in Si, Ge, GaAs and InP by 19%, and the traceless dipoles of 6 defects in Si and diamond by 26%, with every clear sign right. Most of those levels' shifts are largely the band's own. No other host was checked, and so no oxide or nitride."], "members": [{"member": "N on a site of C", "HSE06": -9.4, "DD-r²SCAN": -9.2, "r²SCAN": -9.2}, {"member": "O on a site of C", "HSE06": -8.7, "DD-r²SCAN": -8.5, "r²SCAN": -8.5}], "agreement": {"margin": 0.7, "all methods": {"on_each_member's_sign": {"agree": 2, "disagree": 0}, "on_each_pair's_order": {"agree": 0, "disagree": 0, "too_close_to_tell": 1}}, "DD-r²SCAN against HSE06": {"on_each_member's_sign": {"agree": 2, "disagree": 0}, "on_each_pair's_order": {"agree": 0, "disagree": 0, "too_close_to_tell": 1}, "mean_difference": 0.2, "mean_absolute_difference_as_percent_of_the_mean_size": 2.2, "mean_absolute_difference_in_changes_between_members_as_percent_of_their_mean_size": 0.0}, "r²SCAN against HSE06": {"on_each_member's_sign": {"agree": 2, "disagree": 0}, "on_each_pair's_order": {"agree": 0, "disagree": 0, "too_close_to_tell": 1}, "mean_difference": 0.2, "mean_absolute_difference_as_percent_of_the_mean_size": 2.2, "mean_absolute_difference_in_changes_between_members_as_percent_of_their_mean_size": 0.0}}}]}